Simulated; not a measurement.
{"material": "I4/mmm Li₂CN₂(101) on P-3m1 CaMg₂N₂(0001)", "family": "junctions of semiconductors and insulators", "design": {"substrate": "CaMg2N2", "film": "Li2CN2", "fit": 1}, "method": "One abrupt interface between two stoichiometric slabs in vacuum, at 0 K, with the film strained to the substrate. Indices are on the axes of each space group's standard setting. Each crystal was relaxed beforehand in r²SCAN+rVV10 in VASP. The learned potential PET-MAD ranked its faces and endings, and with D3 chose the arrangement, and but for magnetic metals and some other magnets set the film's thinning and inner displacements and each slab's far face, which DFT holds as they are. r²SCAN+rVV10 in our DFT code (PAW, 480 eV, dipole correction) relaxed up to 6 Å on each side of the interface, and the same atoms of each slab alone, for up to three pairs of endings. The values are those of the pair with the highest work of separation less the cost of its two cuts, which is the potential's less what the bare slabs gain in DFT. Band edges are those of the unstrained bulk crystals in HSE06, plus any spin–orbit shift from r²SCAN in VASP, lined up by the atoms' potentials in each slab's middle, and followed to the interface along any field there.", "check_against_measurements": {"summary": "The valence offsets were compared with published measurements on 103 pairs, whatever face was measured, and the conduction offsets on 40, many of them derived from measured gaps. They were 0.91 and 0.93 eV off (root mean square). Half of the valence offsets were within 0.38 eV, but 19 missed by over 1 eV, and the worst by 3.9 eV. Sorted afterwards, those with a face that is said to be made neutral by a partly filled plane, or with a warning of a field, did no better than predicting no change, and those with a gap of over 6 eV were about 1.2 eV off. The work and the dipole are unchecked. About a fifth of the library was added after this comparison: most of its magnets, ordered alloys and semimetals, every crystal of over 24 atoms, and those with Pr, Nd or a noble gas.", "properties": {"valence offset": {"bar": "missed, with a mean error in a change of 0.92 eV, against a bar of 0.35 and 1.76 for predicting no change", "least_change_taken_as_resolved": "0.95 eV"}, "conduction offset": {"bar": "missed, with a mean error in a change of 0.70 eV, against a bar of 0.35 and 1.42 for predicting no change", "least_change_taken_as_resolved": "0.95 eV"}}}, "known_limit": "Our DFT code often warns that a k-mesh, which is shifted off Γ, lacks the crystal's symmetry. For 107 bulk crystals with that warning, the HSE06 gaps were within 0.1 eV of VASP's. Its effect on the slabs is untested.", "warnings": ["Nothing tests how far the two crystals would react in time, or whether this interface could be grown. Other faces, endings or oxygen contents can give very different values."], "substrate": {"formula": "CaMg2N2", "space_group": "P-3m1", "lattice_lengths_A": [3.523, 3.523, 6.041], "face": "(0001)", "cells_in_the_ending": 1, "outer_planes_before_relaxing": "Mg, N at 0.6 Å, Ca at 2.2 Å", "on_the_relaxed_bare_face": "each element's outermost atom lies at a depth of 0.0 Å for Mg, 0.6 Å for N and 2.2 Å for Ca", "hse06_gap_eV": 3.31, "r2scan_rvv10_gap_without_spin_orbit_coupling_eV": 2.78, "spin_orbit_coupling_included": false, "bare_ionisation_energy_eV": 3.78, "bare_electron_affinity_eV": 0.47}, "film": {"formula": "Li2CN2", "space_group": "I4/mmm", "lattice_lengths_A": [3.635, 3.635, 8.727], "face": "(101)", "cells_in_the_ending": 1, "outer_planes_before_relaxing": "Li, N at 0.4 Å, C at 0.8 Å, N at 1.3 Å", "on_the_relaxed_bare_face": "each element's outermost atom lies at a depth of 0.0 Å for Li, 0.3 Å for N and 0.8 Å for C", "note": "The lattice lengths are the unstrained crystal's, and the bare levels the strained film's.", "hse06_gap_eV": 4.92, "r2scan_rvv10_gap_without_spin_orbit_coupling_eV": 3.94, "spin_orbit_coupling_included": false, "bare_ionisation_energy_eV": 5.11, "bare_electron_affinity_eV": 0.19}, "fit": "4 cells of Li₂CN₂(101) on 6 of CaMg₂N₂(0001), with [010] along [11-20], in 64.5 Å² and 210 atoms; the film is strained by −3.1% and −3.2% in the plane and +5.9% along its normal", "values": {"valence_offset_eV": -2.1, "conduction_offset_eV": -0.49, "work_of_separation_J_per_m2": 0.68, "shortest_distance_across_A": 2.17, "interface_dipole_eV": -0.77, "alignment": "staggered (type II), with the lower conduction edge in Li₂CN₂ and the higher valence edge in CaMg₂N₂"}, "standard_errors": {}, "definitions": {"valence_offset_eV": "The film's valence edge less the substrate's.", "conduction_offset_eV": "The film's conduction edge less the substrate's.", "work_of_separation_J_per_m2": "The energy to part the interface into two relaxed slabs, with the film still strained.", "shortest_distance_across_A": "The shortest distance between an atom of the substrate and one of the film.", "interface_dipole_eV": "How far joining raises the film's levels against the substrate's, from where a common vacuum level puts them."}, "search": ["the learned potential PET-MAD, with D3's dispersion, relaxed 32 placings, and has a work of separation of 0.92 J/m² for this one", "CaMg₂N₂ ends, before relaxing and in one cell of its face, in Mg, N at 0.6 Å, Ca at 2.2 Å", "Li₂CN₂ ends, before relaxing and in one cell of its face, in Li, N at 0.4 Å, C at 0.8 Å, N at 1.3 Å"], "other_endings": [], "bonding": "shortest distance across 2.17 Å (Li–N, the film's atom first); contacts within 1.17 times their covalent radii and 0.7 Å of both atoms' shortest: Li–N 6.2 per nm² at 2.17–2.24 Å, N–Mg 6.2 per nm² at 2.23–2.25 Å, Li–Mg 15.5 per nm² at 2.46–2.81 Å", "structure": {"cell_A": [[3.523, 0.0, 0.0], [0.0, 18.307, 0.0], [0.0, 0.0, 51.2]], "symbols": "Mg N Ca N Mg Mg N Ca N Mg Mg N Ca N Mg Mg N Ca N Mg Mg N Ca N Mg Mg N Ca N Mg Mg N Ca N Mg Mg N Ca N Mg Mg N Ca N Mg Mg N Ca N Mg Mg N Ca N Mg Mg N Ca N Mg Mg N Ca N Mg Mg N Ca N Mg Mg N Ca N Mg Mg N Ca N Mg Mg N Ca N Mg Mg N Ca N Mg Li N C N Li Li N C N Li Li N C N Li Li N C N Li Li N C N Li Li N C N Li Li N C N Li Li N C N Li Li N C N Li Li N C N Li Li N C N Li Li N C N Li Li N C N Li Li N C N Li Li N C N Li Li N C N Li Li N C N Li Li N C N Li Li N C N Li Li N C N Li Li N C N Li Li N C N Li Li N C N Li Li N C N Li", "substrate_atoms": 90, "positions_from_the_learned_potential_A": [[1.76, 1.02, 6.86], [0.0, 2.04, 7.45], [0.01, 0.0, 9.05], [1.76, 1.02, 10.68], [0.0, 2.03, 11.22], [1.76, 1.02, 12.91], [-0.0, 2.03, 13.47], [0.0, 0.0, 15.09], [1.76, 1.02, 16.71], [-0.0, 2.03, 17.26], [1.78, 1.03, 18.95], [0.01, 2.04, 19.46], [0.08, 0.02, 21.05], [1.78, 1.01, 22.49], [3.51, 1.91, 23.27], [0.0, 4.07, 6.86], [1.76, 5.09, 7.45], [1.77, 3.06, 9.05], [0.0, 4.07, 10.68], [1.76, 5.09, 11.22], [3.52, 4.07, 12.91], [1.76, 5.09, 13.47], [1.76, 3.05, 15.09], [3.52, 4.07, 16.71], [1.76, 5.09, 17.26], [3.52, 4.07, 18.97], [1.75, 5.09, 19.52], [1.75, 3.05, 21.16], [3.39, 4.03, 22.78], [1.6, 5.07, 23.39], [1.76, 7.12, 6.86], [0.0, 8.14, 7.45], [0.01, 6.11, 9.05], [1.76, 7.12, 10.68], [0.0, 8.14, 11.22], [1.76, 7.12, 12.91], [-0.0, 8.14, 13.47], [-0.0, 6.1, 15.09], [1.76, 7.12, 16.71], [-0.0, 8.14, 17.26], [1.74, 7.11, 18.96], [3.5, 8.12, 19.48], [3.44, 6.09, 21.19], [1.57, 7.14, 22.88], [3.33, 8.25, 23.28], [0.0, 10.17, 6.86], [1.76, 11.19, 7.45], [1.77, 9.16, 9.05], [0.0, 10.17, 10.68], [1.76, 11.19, 11.22], [3.52, 10.17, 12.91], [1.76, 11.19, 13.47], [1.76, 9.15, 15.09], [3.52, 10.17, 16.71], [1.76, 11.19, 17.26], [3.5, 10.18, 18.95], [1.75, 11.19, 19.46], [1.69, 9.17, 21.06], [3.51, 10.17, 22.49], [1.77, 11.06, 23.27], [1.76, 13.22, 6.86], [0.0, 14.24, 7.45], [0.01, 12.21, 9.05], [1.76, 13.22, 10.68], [0.0, 14.24, 11.22], [1.76, 13.22, 12.91], [-0.0, 14.24, 13.47], [-0.0, 12.2, 15.09], [1.76, 13.22, 16.71], [-0.0, 14.24, 17.26], [1.77, 13.22, 18.97], [0.01, 14.25, 19.52], [0.01, 12.2, 21.16], [1.9, 13.18, 22.79], [0.16, 14.22, 23.39], [0.0, 16.27, 6.86], [1.76, 17.29, 7.45], [1.77, 15.26, 9.05], [0.0, 16.27, 10.68], [1.76, 17.29, 11.22], [3.52, 16.27, 12.91], [1.76, 17.29, 13.47], [1.76, 15.26, 15.09], [3.52, 16.27, 16.71], [1.76, 17.29, 17.26], [0.02, 16.26, 18.96], [1.79, 17.27, 19.48], [1.84, 15.24, 21.19], [0.19, 16.3, 22.88], [1.96, 17.41, 23.28], [0.87, 14.21, 44.34], [2.63, 13.42, 44.06], [2.63, 12.32, 43.54], [2.63, 11.21, 43.01], [0.87, 10.31, 42.64], [2.63, 11.04, 40.97], [0.87, 10.12, 40.61], [2.63, 13.6, 40.06], [2.63, 12.51, 39.5], [0.86, 11.57, 39.19], [2.63, 12.36, 37.47], [0.87, 11.41, 37.17], [0.87, 10.35, 36.56], [2.63, 13.87, 35.94], [0.86, 12.92, 35.64], [2.63, 13.71, 33.92], [0.87, 12.76, 33.62], [0.87, 11.7, 33.0], [0.86, 10.64, 32.39], [0.86, 14.27, 32.09], [0.87, 10.49, 30.36], [0.83, 14.04, 29.95], [0.78, 13.02, 29.28], [0.73, 11.99, 28.61], [2.5, 11.11, 28.56], [0.51, 11.86, 26.52], [2.2, 11.0, 25.64], [2.63, 9.86, 25.56], [0.28, 13.6, 25.51], [2.06, 12.95, 24.9], [0.87, 5.06, 44.34], [2.63, 4.26, 44.06], [2.63, 3.16, 43.54], [2.63, 2.05, 43.01], [0.87, 1.16, 42.64], [2.63, 1.89, 40.97], [0.87, 0.96, 40.61], [2.63, 4.45, 40.06], [2.63, 3.36, 39.5], [0.86, 2.41, 39.19], [2.63, 3.2, 37.47], [0.87, 2.25, 37.17], [0.87, 1.2, 36.56], [2.63, 4.71, 35.94], [0.86, 3.77, 35.64], [2.63, 4.56, 33.92], [0.87, 3.61, 33.62], [0.87, 2.55, 33.0], [0.86, 1.49, 32.39], [0.86, 5.12, 32.09], [0.87, 1.33, 30.36], [0.91, 4.89, 29.95], [0.96, 3.87, 29.28], [1.01, 2.84, 28.61], [2.77, 1.97, 28.57], [1.25, 2.71, 26.51], [3.09, 1.85, 25.62], [2.65, 0.71, 25.56], [1.49, 4.45, 25.51], [3.23, 3.8, 24.89], [2.63, 9.63, 44.34], [0.87, 8.84, 44.06], [0.87, 7.74, 43.54], [0.87, 6.63, 43.01], [2.63, 5.73, 42.64], [0.87, 6.47, 40.97], [2.63, 5.54, 40.61], [0.87, 9.03, 40.06], [0.86, 7.94, 39.5], [2.63, 6.99, 39.19], [0.87, 7.78, 37.47], [2.63, 6.83, 37.17], [2.63, 5.77, 36.56], [0.86, 9.29, 35.94], [2.63, 8.34, 35.64], [0.87, 9.13, 33.92], [2.63, 8.18, 33.62], [2.63, 7.13, 33.0], [2.63, 6.07, 32.39], [2.63, 9.7, 32.09], [2.63, 5.91, 30.36], [2.6, 9.68, 29.99], [2.69, 8.54, 29.54], [2.79, 7.41, 29.08], [1.01, 6.52, 28.72], [2.93, 7.44, 27.06], [1.14, 6.51, 26.76], [1.32, 5.47, 26.16], [3.07, 8.72, 25.47], [1.36, 7.65, 25.11], [2.63, 0.48, 44.34], [0.87, 17.99, 44.06], [0.87, 16.89, 43.54], [0.87, 15.78, 43.01], [2.63, 14.89, 42.64], [0.87, 15.62, 40.97], [2.63, 14.69, 40.61], [0.87, 18.18, 40.06], [0.86, 17.09, 39.5], [2.63, 16.14, 39.19], [0.87, 16.93, 37.47], [2.63, 15.98, 37.17], [2.63, 14.93, 36.56], [0.86, 0.14, 35.94], [2.63, 17.5, 35.64], [0.87, 18.29, 33.92], [2.63, 17.34, 33.62], [2.63, 16.28, 33.0], [2.63, 15.22, 32.39], [2.63, 0.54, 32.09], [2.63, 15.06, 30.36], [2.65, 0.53, 29.99], [2.57, 17.7, 29.54], [2.48, 16.57, 29.09], [0.74, 15.68, 28.72], [2.33, 16.59, 27.06], [0.59, 15.67, 26.76], [0.44, 14.62, 26.16], [2.21, 17.88, 25.47], [0.39, 16.81, 25.1]], "relaxed_positions_A": [[1.76, 1.02, 6.86], [0.0, 2.04, 7.45], [0.01, 0.0, 9.05], [1.76, 1.02, 10.68], [0.0, 2.03, 11.22], [1.76, 1.02, 12.91], [0.0, 2.03, 13.47], [0.0, 0.0, 15.09], [1.76, 1.02, 16.71], [0.0, 2.03, 17.26], [1.78, 1.03, 18.95], [0.02, 2.04, 19.49], [0.09, -0.0, 21.05], [1.8, 1.01, 22.51], [3.55, 1.91, 23.19], [0.0, 4.07, 6.86], [1.76, 5.09, 7.45], [1.77, 3.06, 9.05], [0.0, 4.07, 10.68], [1.76, 5.09, 11.22], [3.52, 4.07, 12.91], [1.76, 5.09, 13.47], [1.76, 3.05, 15.09], [3.52, 4.07, 16.71], [1.76, 5.09, 17.26], [3.52, 4.08, 18.97], [1.75, 5.09, 19.56], [1.77, 3.05, 21.13], [3.37, 4.01, 22.84], [1.57, 5.05, 23.44], [1.76, 7.12, 6.86], [0.0, 8.14, 7.45], [0.01, 6.11, 9.05], [1.76, 7.12, 10.68], [0.0, 8.14, 11.22], [1.76, 7.12, 12.91], [0.0, 8.14, 13.47], [0.0, 6.1, 15.09], [1.76, 7.12, 16.71], [0.0, 8.14, 17.26], [1.74, 7.1, 18.96], [3.5, 8.12, 19.51], [3.44, 6.09, 21.23], [1.56, 7.13, 22.94], [3.31, 8.26, 23.32], [0.0, 10.17, 6.86], [1.76, 11.19, 7.45], [1.77, 9.16, 9.05], [0.0, 10.17, 10.68], [1.76, 11.19, 11.22], [3.52, 10.17, 12.91], [1.76, 11.19, 13.47], [1.76, 9.15, 15.09], [3.52, 10.17, 16.71], [1.76, 11.19, 17.26], [3.5, 10.18, 18.95], [1.74, 11.19, 19.49], [1.68, 9.15, 21.05], [3.48, 10.17, 22.51], [1.74, 11.07, 23.19], [1.76, 13.22, 6.86], [0.0, 14.24, 7.45], [0.01, 12.21, 9.05], [1.76, 13.22, 10.68], [0.0, 14.24, 11.22], [1.76, 13.22, 12.91], [0.0, 14.24, 13.47], [0.0, 12.2, 15.09], [1.76, 13.22, 16.71], [0.0, 14.24, 17.26], [1.76, 13.23, 18.97], [0.01, 14.24, 19.56], [-0.01, 12.21, 21.13], [1.92, 13.16, 22.84], [0.19, 14.2, 23.44], [0.0, 16.27, 6.86], [1.76, 17.29, 7.45], [1.77, 15.26, 9.05], [0.0, 16.27, 10.68], [1.76, 17.29, 11.22], [3.52, 16.27, 12.91], [1.76, 17.29, 13.47], [1.76, 15.26, 15.09], [3.52, 16.27, 16.71], [1.76, 17.29, 17.26], [0.02, 16.25, 18.96], [1.79, 17.27, 19.51], [1.85, 15.24, 21.23], [0.2, 16.28, 22.94], [1.97, 17.41, 23.32], [0.88, 14.4, 44.36], [2.65, 13.61, 44.09], [2.64, 12.51, 43.56], [2.64, 11.4, 43.03], [0.88, 10.5, 42.66], [2.64, 11.23, 40.99], [0.88, 10.31, 40.64], [2.64, 13.8, 40.08], [2.64, 12.71, 39.52], [0.88, 11.76, 39.22], [2.64, 12.55, 37.49], [0.88, 11.6, 37.19], [0.88, 10.54, 36.58], [2.64, 14.06, 35.97], [0.88, 13.11, 35.66], [2.64, 13.9, 33.94], [0.88, 12.95, 33.64], [0.88, 11.9, 33.03], [0.88, 10.84, 32.42], [0.88, 14.46, 32.11], [0.88, 10.68, 30.39], [0.85, 14.23, 30.05], [0.79, 13.19, 29.41], [0.74, 12.13, 28.78], [2.49, 11.2, 28.45], [0.6, 11.9, 26.7], [2.34, 10.97, 26.2], [2.72, 9.85, 25.85], [0.35, 13.56, 25.59], [2.13, 12.88, 24.98], [0.88, 5.25, 44.36], [2.65, 4.46, 44.09], [2.64, 3.36, 43.56], [2.64, 2.24, 43.03], [0.88, 1.35, 42.66], [2.64, 2.08, 40.99], [0.88, 1.16, 40.64], [2.64, 4.64, 40.08], [2.64, 3.55, 39.52], [0.88, 2.6, 39.22], [2.64, 3.39, 37.49], [0.88, 2.45, 37.19], [0.88, 1.39, 36.58], [2.64, 4.91, 35.97], [0.88, 3.96, 35.66], [2.64, 4.75, 33.94], [0.88, 3.8, 33.64], [0.88, 2.74, 33.03], [0.88, 1.68, 32.42], [0.88, 5.31, 32.11], [0.88, 1.52, 30.39], [0.92, 5.08, 30.05], [0.97, 4.03, 29.41], [1.02, 2.98, 28.78], [2.8, 2.05, 28.45], [1.16, 2.74, 26.7], [2.94, 1.82, 26.2], [2.57, 0.7, 25.84], [1.42, 4.41, 25.59], [3.16, 3.72, 24.98], [2.65, 9.83, 44.36], [0.88, 9.03, 44.09], [0.88, 7.93, 43.56], [0.88, 6.82, 43.03], [2.64, 5.93, 42.66], [0.88, 6.66, 40.99], [2.64, 5.73, 40.64], [0.88, 9.22, 40.08], [0.88, 8.13, 39.52], [2.64, 7.18, 39.22], [0.88, 7.97, 37.49], [2.64, 7.02, 37.19], [2.64, 5.96, 36.58], [0.88, 9.48, 35.97], [2.64, 8.53, 35.66], [0.88, 9.32, 33.94], [2.64, 8.38, 33.64], [2.64, 7.32, 33.03], [2.64, 6.26, 32.42], [2.64, 9.89, 32.11], [2.64, 6.1, 30.39], [2.61, 9.82, 30.04], [2.71, 8.69, 29.57], [2.81, 7.57, 29.08], [1.03, 6.65, 28.74], [2.95, 7.46, 27.06], [1.17, 6.52, 26.8], [1.29, 5.46, 26.22], [3.08, 8.73, 25.49], [1.38, 7.67, 25.11], [2.65, 0.67, 44.36], [0.88, 18.19, 44.09], [0.88, 17.09, 43.56], [0.88, 15.98, 43.03], [2.64, 15.08, 42.66], [0.88, 15.81, 40.99], [2.64, 14.89, 40.64], [0.88, 18.37, 40.08], [0.88, 17.28, 39.52], [2.64, 16.33, 39.22], [0.88, 17.12, 37.49], [2.64, 16.18, 37.19], [2.64, 15.12, 36.58], [0.88, 0.33, 35.97], [2.64, 17.69, 35.66], [0.88, 18.48, 33.94], [2.64, 17.53, 33.64], [2.64, 16.47, 33.03], [2.64, 15.41, 32.42], [2.64, 0.73, 32.11], [2.64, 15.26, 30.39], [2.67, 0.66, 30.04], [2.58, 17.84, 29.57], [2.48, 16.72, 29.08], [0.74, 15.8, 28.74], [2.34, 16.61, 27.06], [0.6, 15.67, 26.8], [0.47, 14.61, 26.22], [2.2, 17.88, 25.49], [0.38, 16.83, 25.11]], "largest_force_eV_per_A": 0.013}, "run_times": ["structure search with the learned potential PET-MAD and D3 (210 atoms): 830 s on 16 vCPUs (AMD EPYC).", "r²SCAN+rVV10 potentials and edges of a bulk crystal in our DFT code, 2 runs (5 atoms): 3 to 5 s each on 16 vCPUs (AMD EPYC).", "HSE06 band edges of a bulk crystal in our DFT code, 2 runs (5 atoms): 5 s each on 16 vCPUs (AMD EPYC).", "r²SCAN+rVV10 relaxation of a slab in our DFT code (210 atoms): 3,722 s on 16 vCPUs (Intel Xeon).", "r²SCAN+rVV10 relaxation of a slab in our DFT code, 3 runs (90 to 210 atoms): 111 to 719 s each on 16 vCPUs (Intel Xeon).", "r²SCAN+rVV10 single point of a slab in our DFT code, 3 runs (90 to 210 atoms): 74 to 318 s each on 16 vCPUs (Intel Xeon)."]}